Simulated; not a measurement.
{"title": "Diffusion of Br through Ta, as an interstitial", "series": ["Br in elemental metals, between the sites", "Light impurities in Ta, between the sites"], "method": "Plane-wave PAW DFT in VASP 6.6.1, in a neutral periodic cell of the ideal crystal, of fixed size, with no spin–orbit coupling. The supercells have no spin, though PBEsol tested the guest's main structures for a moment. The learned potentials PET-OMat-S 1.0 and PET-MAD-S 1.6 proposed structures and shaped the optimiser's steps, and give none of the values. r²SCAN relaxed them with quicker settings: a coarse 2×2×2 k-mesh, a smearing of 0.2 eV, a cutoff of 400 eV, and softer PAW datasets, some with fewer semicore shells. Those also gave the guest's force constants, by central differences with the host held still. Its final energies are single points at 500 eV, with the recommended or harder datasets, on a 4×4×4 mesh in the coarse mesh's density (Harris's energy), extrapolated from a smearing of 0.1 eV to none. For those each structure was given any symmetry that it had within 0.1 Å, and stretched to those datasets' lattice, which was relaxed at 800 eV. r²SCAN+rVV10, PBEsol and RPBE gave single points at those structures on the coarse mesh, stretched to each one's own lattice (for r²SCAN+rVV10 only to first order, by the pressure), and take r²SCAN's correction for the mesh and its force constants. Each relaxed its own gases and elements.", "search": "Between them the potentials found 2 forms and tried 27 paths. r²SCAN's runs on those that could matter numbered 3 for single points, 1 for relaxations and 2 for searches for saddles. Each new saddle that converged was followed down to its ends. Twenty random cases were searched again, harder and from another seed but with the same potentials. They gave no path that was over 0.02 eV (1%) lower. The guest may push out a host atom that stays near, but the crystal has no other defect. In a real film, grain boundaries are often much faster than the lattice.", "definitions": "A migration barrier is the highest saddle of the lowest path found on which the guest can travel without end in those directions, over its lowest form. Directions are on the conventional cell's three axes. The diffusivity is a lone interstitial's, from harmonic transition-state theory for each hop found, summed over the crystal's network of them. It counts only the guest's own vibrations, and leaves out the host's, tunnelling, recrossing, expansion, melting and changes of phase. The theory fails where a barrier is under a few kT, and an error of 0.1 eV is 0.75 decades at 400 °C. The activation energy and D₀ are those of the tangent to ln D against 1/kT. The permeability is the interstitials' steady flux times a film's thickness, with 1 bar of each named gas on one side and no guest on the other. It assumes a dilute solution, surfaces in equilibrium with the gases, and that no compound of the guest forms, so under a reactive gas it's only a coefficient, to be scaled down to the guest's real activity. A relaxation volume is the defect's swelling of the crystal at a fixed shape: the rise in the cell's pressure times its volume, over the bulk modulus for an even scaling of the perfect crystal. A free crystal's can differ much where the crystal is anisotropic or its atoms shift under pressure, and a small one even in sign. The strain energy is roughly what the even swelling would release, and hasn't been taken off.", "known_errors": "We found no sound measurement for this sort of guest and host, so these values are unchecked. In tests, a still finer mesh moved barriers by up to 0.04 eV (3%) in eight cases, harder datasets at 600 eV by up to 0.01 eV (1%) in six, and a self-consistent density by as much in five. The fine mesh's own correction can be 0.2 eV (about 10%), so the path that the coarse one chose may not be quite the lowest. The cell's size wasn't tested. Relaxation volumes come from the coarse mesh, and were up to 12% off for five interstitials, and probably about 20% for copper's vacancy, though one doubtful test gave 50%. A hop that seemed to lie well under the highest had only one single point, which can miss its top.", "host": {"name": "Ta", "structure": "body-centred cubic", "space_group": "Im-3m (229)", "r²SCAN lattice constants, Å": [3.308, 3.308, 3.308], "r²SCAN bulk modulus, under a uniform stretch with no relaxation, GPa": 202, "supercell": "108 sites, about 14 Å or more from their images"}, "traps": "In r²SCAN, a vacancy binds this guest by 4.78 eV. With vacancies in equilibrium, r²SCAN has only about 10^-15 of the guests as interstitials at 400 °C. So a measured diffusivity would be that much lower, unless the guest moves faster with vacancies, which wasn't calculated. Such traps lower the effective diffusivity, but not the steady permeation by interstitials.", "values": {"migration barrier in all three dimensions, eV": {"static": {"r²SCAN": 0.7, "r²SCAN+rVV10": 0.71, "PBEsol": 0.69, "RPBE": 0.62}, "with zero-point energies": {"r²SCAN": 0.68, "r²SCAN+rVV10": 0.69, "PBEsol": 0.67, "RPBE": 0.6}}, "agreement": "r²SCAN, r²SCAN+rVV10, PBEsol and RPBE put the lowest static barrier from 0.62 to 0.71 eV, a spread of 13% of r²SCAN's value.", "diffusivity": {"log₁₀ D, with D in m²/s": {"100 °C": {"r²SCAN": -16.3, "r²SCAN+rVV10": -16.5, "PBEsol": -16.2, "RPBE": -15.2}, "400 °C": {"r²SCAN": -12.1, "r²SCAN+rVV10": -12.2, "PBEsol": -12.1, "RPBE": -11.5}, "800 °C": {"r²SCAN": -10.2, "r²SCAN+rVV10": -10.3, "PBEsol": -10.1, "RPBE": -9.8}}, "activation energy at 400 °C, eV": {"r²SCAN": 0.7, "r²SCAN+rVV10": 0.71, "PBEsol": 0.68, "RPBE": 0.61}, "log₁₀ D₀ at 400 °C, with D₀ in m²/s": {"r²SCAN": -6.9, "r²SCAN+rVV10": -6.9, "PBEsol": -6.9, "RPBE": -6.9}}, "log₁₀ of the permeability, in atoms m⁻¹ s⁻¹": {"under Br₂": {"100 °C": {"r²SCAN": -43.3, "r²SCAN+rVV10": -41.3, "PBEsol": -44.5, "RPBE": -49.1}, "400 °C": {"r²SCAN": -16.4, "r²SCAN+rVV10": -15.3, "PBEsol": -17.0, "RPBE": -19.6}, "800 °C": {"r²SCAN": -3.8, "r²SCAN+rVV10": -3.2, "PBEsol": -4.2, "RPBE": -5.9}}, "under HBr and H₂": {"100 °C": {"r²SCAN": -51.0, "r²SCAN+rVV10": -48.9, "PBEsol": -52.0, "RPBE": -55.9}, "400 °C": {"r²SCAN": -20.8, "r²SCAN+rVV10": -19.7, "PBEsol": -21.4, "RPBE": -23.6}, "800 °C": {"r²SCAN": -6.8, "r²SCAN+rVV10": -6.1, "PBEsol": -7.1, "RPBE": -8.5}}}}, "the lowest form, in r²SCAN": {"form": "The guest lies 1.65 Å from the nearest site, which is one of Ta.", "guest's nearest atoms' distances, Å": {"Ta": [2.34, 2.34, 2.5, 2.5, 2.5, 2.5]}, "guest's Bader charge, e": -1.16, "guest's Bader volume, Å³": 17.2, "quanta of the guest's vibrations, meV": [28, 28, 43], "relaxation volume, Å³": 25.9, "strain energy of the fixed cell, eV": 0.22, "atoms around the guest (x y z from it, Å)": "Ta -2.34 0.00 0.00; Ta 2.34 0.00 0.00; Ta 0.00 -1.77 -1.77; Ta 0.00 1.77 -1.77; Ta 0.00 -1.77 1.77; Ta 0.00 1.77 1.77; Ta 1.69 0.00 -3.32; Ta 1.69 -3.32 0.00"}, "the highest saddle for travel in all three dimensions, in r²SCAN": {"on a hop in which": "the guest moves 1.65 Å", "form": "The guest lies 1.85 Å from the nearest site, which is one of Ta.", "guest's nearest atoms' distances, Å": {"Ta": [2.4, 2.4, 2.4, 2.4, 2.96, 2.96, 2.96, 2.96]}, "guest's Bader charge, e": -1.06, "guest's Bader volume, Å³": 17.6, "quanta of the guest's vibrations across the path, meV": [35, 35], "relaxation volume, Å³": 27.0, "strain energy of the fixed cell, eV": 0.24, "atoms around the guest (x y z from it, Å)": "Ta -2.21 -0.92 0.00; Ta 0.00 0.92 -2.21; Ta 2.21 -0.92 0.00; Ta 0.00 0.92 2.21; Ta 0.00 -2.44 -1.67; Ta 0.00 -2.44 1.67; Ta -1.67 2.44 0.00; Ta 1.67 2.44 0.00"}, "path": {"about": "These hops can be repeated without end, with any steps between forms that differ by under 0.35 Å, which are taken to have no barrier and aren't listed. Energies here are r²SCAN's with the quicker settings, which can be 0.1 eV or more off, over form A, which is the lowest. A form with no energy wasn't fully relaxed in DFT, and its shape may be a learned potential's.", "forms": {"A": {"energy, eV": 0.0, "form": "The guest lies 1.65 Å from the nearest site, which is one of Ta.", "guest's nearest atoms' distances, Å": {"Ta": [2.34, 2.34, 2.5, 2.5, 2.5, 2.5]}}}, "hops": [{"from": "A", "to": "A", "in which": "the guest moves 1.65 Å", "top, eV": 0.72}]}, "run_times": ["a perfect crystal, relaxed in r²SCAN in VASP, 3 runs (1 atoms): 37 to 83 s each on 32 vCPUs (AMD EPYC, Intel Xeon).", "a perfect crystal, relaxed in PBEsol in VASP, 2 runs (1 atoms): 37 to 65 s each on 32 vCPUs (AMD EPYC, Intel Xeon).", "a perfect crystal, relaxed in RPBE in VASP, 2 runs (1 atoms): 53 to 56 s each on 32 vCPUs (AMD EPYC).", "a perfect crystal, relaxed in r²SCAN+rVV10 in VASP, 2 runs (1 atoms): 51 to 73 s each on 32 vCPUs (AMD EPYC).", "a reference gas, relaxed in r²SCAN in VASP, with its vibrations, 3 runs (2 atoms): 171 to 225 s each on 16 vCPUs (AMD EPYC).", "a reference gas, relaxed in PBEsol in VASP, with its vibrations, 3 runs (2 atoms): 78 to 195 s each on 16 vCPUs (AMD EPYC).", "a reference gas, relaxed in RPBE in VASP, with its vibrations, 3 runs (2 atoms): 80 to 177 s each on 16 vCPUs (AMD EPYC).", "a reference gas, relaxed in r²SCAN+rVV10 in VASP, with its vibrations, 3 runs (2 atoms): 389 to 766 s each on 16 vCPUs (AMD EPYC).", "single points in r²SCAN and r²SCAN+rVV10 in VASP, with Bader charges by critic2, and r²SCAN's levels on the fine mesh, 3 runs (108 to 109 atoms): 4,610 to 15,538 s each on 32 vCPUs (AMD EPYC).", "a PBEsol single point in VASP, on the coarse mesh, 3 runs (108 to 109 atoms): 1,259 to 1,704 s each on 16 vCPUs (AMD EPYC).", "a RPBE single point in VASP, on the coarse mesh, 3 runs (108 to 109 atoms): 1,239 to 1,801 s each on 16 vCPUs (AMD EPYC).", "a search for forms and paths with the learned potential PET-OMat-S 1.0, which only proposes structures (109 atoms): 270 s on 8 vCPUs (AMD EPYC).", "a search for forms and paths with the learned potential PET-MAD-S 1.6, which only proposes structures (109 atoms): 416 s on 8 vCPUs (AMD EPYC).", "the choice of the next runs, with any further paths from the learned potential PET-OMat-S 1.0, 4 runs: 2 s each on 4 vCPUs (AMD EPYC, Intel Xeon).", "a r²SCAN single point in VASP, to screen a proposed structure, 3 runs (109 atoms): 1,428 to 2,308 s each on 16 vCPUs (AMD EPYC).", "a r²SCAN relaxation in VASP, with the guest's force constants (109 atoms): 5,831 s on 32 vCPUs (AMD EPYC).", "a r²SCAN search for a saddle in VASP, with the guest's force constants and a descent to its ends, 2 runs (109 atoms): 8,649 to 18,034 s each on 32 vCPUs (AMD EPYC, Intel Xeon).", "PBEsol single points in VASP, with and without spin, 2 runs (109 atoms): 3,021 to 3,750 s each on 16 vCPUs (AMD EPYC)."]}